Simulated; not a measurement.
{"series": "Adsorption of H on GaN(10-10)", "what_changes": "how the surface is ended", "about": "These values are gathered from the members' own records, and the series may have further members that aren't given here. A pair of members is compared in the methods that have both. The methods disagree on it if two put it in opposite orders, each by more than any stated margin, and it's otherwise too close to tell if one is within that margin. Signs are counted likewise. A percentage is null where the mean size is within the margin. Agreement between methods doesn't show that they're right.", "quantities": [{"quantity": "adsorption energy, in eV", "methods_and_checks": ["Plane-wave PAW DFT, with one adsorbate in a periodic slab's cell. A learned potential proposed the poses, r²SCAN+rVV10 relaxed the best, and the other functionals took its lowest structure, which they relaxed again on metals and left as it was elsewhere, so another form may be lower in them. Each value is for the lowest structure found in which the adsorbate stays whole, counted from the clean slab and the free adsorbate, and is negative for binding. A member that reacted in every start, or in effect in its lowest structure, is missing. Reactions weren't searched for and no barrier was calculated, so a member with no remark on a lower product may be only metastable too. Members can also differ in their cell, as each one's coverage shows, and unlike surfaces in their slab's thickness and in how fully they're ended."], "members": [{"member": "bare GaN(10-10)", "note": "1.0 per nm²; H bonded to the surface's N at 1.02 Å; its class is unchecked against measurements", "r²SCAN+rVV10": -3.08, "rev-vdW-DF2": -3.15, "RPBE-D3": -2.98, "HSE06-D3": -2.98, "ωB97M-V": -2.97}, {"member": "GaN(10-10), with one F on each top Ga and one H on each top N", "note": "1.0 per nm²; H bonded to the surface's F at 1.15 Å; on a denser k-mesh than usual; this state may have a partly filled band, so its energy may depend more than usual on the coverage; its class is unchecked against measurements; its own record has a doubt", "r²SCAN+rVV10": -0.52, "rev-vdW-DF2": -0.91, "RPBE-D3": -0.65}, {"member": "GaN(10-10), with one NH₂ on each top Ga and one H on each top N", "note": "1.0 per nm²; H bonded to the surface's N at 1.02 Å; on a denser k-mesh than usual; this state may have a partly filled band, so its energy may depend more than usual on the coverage; its class is unchecked against measurements; its own record has a doubt", "r²SCAN+rVV10": -1.18, "rev-vdW-DF2": -1.53, "RPBE-D3": -1.3}, {"member": "GaN(10-10), with one OH on each top Ga and one H on each top N", "note": "1.0 per nm²; H bonded to the surface's O at 0.97 Å; on a denser k-mesh than usual; this state may have a partly filled band, so its energy may depend more than usual on the coverage; its class is unchecked against measurements; its own record has a doubt", "r²SCAN+rVV10": -0.7, "rev-vdW-DF2": -1.09, "RPBE-D3": -0.78}], "agreement": {"margin": 0.05, "all methods": {"on_each_member's_sign": {"agree": 4, "disagree": 0}, "on_each_pair's_order": {"agree": 6, "disagree": 0}}, "rev-vdW-DF2 against r²SCAN+rVV10": {"on_each_member's_sign": {"agree": 4, "disagree": 0}, "on_each_pair's_order": {"agree": 6, "disagree": 0}, "mean_difference": -0.3, "mean_absolute_difference_as_percent_of_the_mean_size": 21.9, "mean_absolute_difference_in_changes_between_members_as_percent_of_their_mean_size": 12.3}, "RPBE-D3 against r²SCAN+rVV10": {"on_each_member's_sign": {"agree": 4, "disagree": 0}, "on_each_pair's_order": {"agree": 6, "disagree": 0}, "mean_difference": -0.0575, "mean_absolute_difference_as_percent_of_the_mean_size": 7.8, "mean_absolute_difference_in_changes_between_members_as_percent_of_their_mean_size": 8.9}}}]}